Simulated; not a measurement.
{"series": "On oxides, COF₂ hands one F to a metal atom, while the rest of it bonds to an O atom", "what_changes": "the surface", "about": "These values are gathered from the members' own records, and the series may have further members that aren't given here. A pair of members is compared in the methods that have both. The methods disagree on it if two put it in opposite orders, each by more than any stated margin, and it's otherwise too close to tell if one is within that margin. Signs are counted likewise. A percentage is null where the mean size is within the margin. Agreement between methods doesn't show that they're right.", "quantities": [{"quantity": "the barrier from the lowest earlier minimum on the surface to the saddle, in eV", "methods_and_checks": [{"for": ["amorphous SiO₂ with 1.4 free OH per nm²"], "about": "A model of a step in thermal atomic layer etching. Materials and reagents are varied systematically, so this pair needn't be a known or workable etch. A star marks what is bound to the surface. Each gas is the one written molecule, though some would condense or form dimers, as those of Al and Ga do strongly. Plane-wave PAW DFT on slabs in the DFT code, with no zero-point terms. A learned potential proposed the structures, r²SCAN+rVV10 converged them, and any other method is a single point on those. This sort of step hasn't been checked against measurements on surfaces. RPBE has no dispersion term, so can put a state that dispersion binds, as it does a large adsorbed molecule, far too high. The methods' agreement is therefore also counted without it. A value “on a cluster” is a hybrid's on the slab, corrected to the named method on a cluster that is cut from it, and so isn't independent of that hybrid's. A search with twice the effort and another seed led DFT to a highest saddle or a product over 0.1 eV lower in 8 of 28 repeated cases (by up to 1.19 eV), and to another sort of outcome in 3. On bare oxides alone, it found a lower one in 4 of 7. Products in which the halogen has also taken the site of one of the surface's O weren't sought, so the series leave out the few that turned up. "}, {"for": ["bare MgO(100)", "bare amorphous Al₂O₃", "bare amorphous HfO₂", "bare bixbyite In₂O₃(111)", "bare bixbyite Y₂O₃(111)", "bare monoclinic HfO₂(-111)", "bare monoclinic ZrO₂(-111)", "bare rutile SnO₂(110)", "bare rutile TiO₂(110)", "bare wurtzite ZnO(10-10)", "bare α-Al₂O₃(0001)", "bare α-MoO₃(010)", "bare β-Ga₂O₃(010)"], "about": "A model of a step in thermal atomic layer etching. Materials and reagents are varied systematically, so this pair needn't be a known or workable etch. A star marks what is bound to the surface. Each gas is the one written molecule, though some would condense or form dimers, as those of Al and Ga do strongly. Plane-wave PAW DFT on slabs in the DFT code, with no zero-point terms. A learned potential proposed the structures, r²SCAN+rVV10 converged them, and any other method is a single point on those. This sort of step hasn't been checked against measurements on surfaces. RPBE has no dispersion term, so can put a state that dispersion binds, as it does a large adsorbed molecule, far too high. The methods' agreement is therefore also counted without it. A search with twice the effort and another seed led DFT to a highest saddle or a product over 0.1 eV lower in 8 of 28 repeated cases (by up to 1.19 eV), and to another sort of outcome in 3. On bare oxides alone, it found a lower one in 4 of 7. Products in which the halogen has also taken the site of one of the surface's O weren't sought, so the series leave out the few that turned up. "}], "members": [{"member": "amorphous SiO₂ with 1.4 free OH per nm²", "note": "O* + COF₂ → O–COF* + F*. C goes to a bridging O of the same Si atom. The reacting Si is in a strained three-membered ring, so it's probably more reactive than most of a silica surface. It's on the prepared surface, which can rebuild to a lower form. Its own record lists a doubt.", "r²SCAN+rVV10": 1.23, "CCSD(T) on a cluster": 1.51, "HSE06-D3(BJ)": 1.39, "rev-vdW-DF2": 1.21, "RPBE": 1.38, "ωB97M-V": 1.38}, {"member": "bare MgO(100)", "note": "O* + COF₂ → O–COF* + F*. C goes to a bridging O that isn't bonded to that Mg atom. A learned potential found a saddle 0.5 eV lower, which doesn't lead to the named product. The C–O bond forms before the path's start. A rough scan in DFT found no higher saddle on the way into that adduct. Its path's highest saddle is another motion's."}, {"member": "bare amorphous Al₂O₃", "note": "No reliable value was found."}, {"member": "bare amorphous HfO₂", "note": "O* + COF₂ → O–COF* + F*. C goes to a bridging O that isn't bonded to that Hf atom. The C–O bond forms before the path's start. Any barrier on the way into that adduct is unknown. Its own record lists a doubt.", "r²SCAN+rVV10": 0.03, "HSE06-D3(BJ)": 0.09, "rev-vdW-DF2": 0.05, "RPBE": 0.13, "ωB97M-V": 0.04}, {"member": "bare bixbyite In₂O₃(111)", "note": "No reliable value was found."}, {"member": "bare bixbyite Y₂O₃(111)", "note": "No reliable value was found."}, {"member": "bare monoclinic HfO₂(-111)", "note": "O* + COF₂ → O–COF* + F*. C goes to a bridging O of the same Hf atom. A path with no barrier was found."}, {"member": "bare monoclinic ZrO₂(-111)", "note": "No reliable value was found."}, {"member": "bare rutile SnO₂(110)", "note": "O* + COF₂ → O–COF* + F*. C goes to a bridging O that isn't bonded to that Sn atom. Another pose relaxed to a reacted state, so there may be an easier way. The C–O bond is already made at the path's start, so its saddle is only a later part's, and an earlier one may lie higher. Its own record lists a doubt.", "r²SCAN+rVV10": 0.79, "HSE06-D3(BJ)": 0.96, "rev-vdW-DF2": 0.69, "RPBE": 0.8, "ωB97M-V": 0.89}, {"member": "bare rutile TiO₂(110)", "note": "O* + COF₂ → O–COF* + F*. C goes to a bridging O that isn't bonded to that Ti atom. Its own record lists a doubt.", "r²SCAN+rVV10": 0.87, "HSE06-D3(BJ)": 1.0, "rev-vdW-DF2": 0.82, "RPBE": 0.93, "ωB97M-V": 0.97}, {"member": "bare wurtzite ZnO(10-10)", "note": "O* + COF₂ → O–COF* + F*. C goes to a bridging O of the same Zn atom. The C–O bond forms before the path's start. Any barrier on the way into that adduct is unknown.", "r²SCAN+rVV10": 0.14, "HSE06-D3(BJ)": 0.25, "rev-vdW-DF2": 0.15, "RPBE": 0.2, "ωB97M-V": 0.18}, {"member": "bare α-Al₂O₃(0001)", "note": "O* + COF₂ → O–COF* + F*. C goes to a bridging O that isn't bonded to that Al atom. Another pose relaxed to a reacted state, so there may be an easier way. The C–O bond is already made at the path's start, so its saddle is only a later part's, and an earlier one may lie higher. Its own record lists a doubt.", "r²SCAN+rVV10": 0.26, "HSE06-D3(BJ)": 0.4, "rev-vdW-DF2": 0.2, "RPBE": 0.21, "ωB97M-V": 0.33}, {"member": "bare α-MoO₃(010)", "note": "O* + COF₂ → O–COF* + F*. C goes to a terminal O of the same Mo atom. HSE06-D3(BJ) is less sure here. Its own record lists a doubt.", "r²SCAN+rVV10": 1.5, "HSE06-D3(BJ)": 1.85, "rev-vdW-DF2": 1.45, "RPBE": 1.77, "ωB97M-V": 1.86}, {"member": "bare β-Ga₂O₃(010)", "note": "O* + COF₂ → O–COF* + F*. C goes to a bridging O of the same Ga atom. It's on the prepared surface, which can rebuild to a lower form. A path with no barrier was found."}], "agreement": {"margin": 0.03, "all methods but CCSD(T) on a cluster and RPBE": {"on_each_member's_sign": {"agree": 6, "disagree": 0, "too_close_to_tell": 1}, "on_each_pair's_order": {"agree": 21, "disagree": 0}}, "all methods": {"on_each_member's_sign": {"agree": 6, "disagree": 0, "too_close_to_tell": 1}, "on_each_pair's_order": {"agree": 20, "disagree": 0, "too_close_to_tell": 1}}, "HSE06-D3(BJ) against r²SCAN+rVV10": {"on_each_member's_sign": {"agree": 6, "disagree": 0, "too_close_to_tell": 1}, "on_each_pair's_order": {"agree": 21, "disagree": 0}, "mean_difference": 0.16, "mean_absolute_difference_as_percent_of_the_mean_size": 23.2, "mean_absolute_difference_in_changes_between_members_as_percent_of_their_mean_size": 14.2}, "rev-vdW-DF2 against r²SCAN+rVV10": {"on_each_member's_sign": {"agree": 6, "disagree": 0, "too_close_to_tell": 1}, "on_each_pair's_order": {"agree": 21, "disagree": 0}, "mean_difference": -0.0357, "mean_absolute_difference_as_percent_of_the_mean_size": 6.4, "mean_absolute_difference_in_changes_between_members_as_percent_of_their_mean_size": 7.4}, "ωB97M-V against r²SCAN+rVV10": {"on_each_member's_sign": {"agree": 6, "disagree": 0, "too_close_to_tell": 1}, "on_each_pair's_order": {"agree": 21, "disagree": 0}, "mean_difference": 0.119, "mean_absolute_difference_as_percent_of_the_mean_size": 17.2, "mean_absolute_difference_in_changes_between_members_as_percent_of_their_mean_size": 18.1}, "RPBE against r²SCAN+rVV10": {"on_each_member's_sign": {"agree": 6, "disagree": 0, "too_close_to_tell": 1}, "on_each_pair's_order": {"agree": 20, "disagree": 0, "too_close_to_tell": 1}, "mean_difference": 0.0857, "mean_absolute_difference_as_percent_of_the_mean_size": 14.5, "mean_absolute_difference_in_changes_between_members_as_percent_of_their_mean_size": 17.8}}}, {"quantity": "the largest rise on the whole way from the reactants to the products, any desorption included, in eV", "methods_and_checks": [{"for": ["amorphous SiO₂ with 1.4 free OH per nm²"], "about": "A model of a step in thermal atomic layer etching. Materials and reagents are varied systematically, so this pair needn't be a known or workable etch. A star marks what is bound to the surface. Each gas is the one written molecule, though some would condense or form dimers, as those of Al and Ga do strongly. Plane-wave PAW DFT on slabs in the DFT code, with no zero-point terms. A learned potential proposed the structures, r²SCAN+rVV10 converged them, and any other method is a single point on those. This sort of step hasn't been checked against measurements on surfaces. RPBE has no dispersion term, so can put a state that dispersion binds, as it does a large adsorbed molecule, far too high. The methods' agreement is therefore also counted without it. A value “on a cluster” is a hybrid's on the slab, corrected to the named method on a cluster that is cut from it, and so isn't independent of that hybrid's. A search with twice the effort and another seed led DFT to a highest saddle or a product over 0.1 eV lower in 8 of 28 repeated cases (by up to 1.19 eV), and to another sort of outcome in 3. On bare oxides alone, it found a lower one in 4 of 7. Products in which the halogen has also taken the site of one of the surface's O weren't sought, so the series leave out the few that turned up. "}, {"for": ["bare MgO(100)", "bare amorphous Al₂O₃", "bare amorphous HfO₂", "bare bixbyite In₂O₃(111)", "bare bixbyite Y₂O₃(111)", "bare monoclinic HfO₂(-111)", "bare monoclinic ZrO₂(-111)", "bare rutile SnO₂(110)", "bare rutile TiO₂(110)", "bare wurtzite ZnO(10-10)", "bare α-Al₂O₃(0001)", "bare α-MoO₃(010)", "bare β-Ga₂O₃(010)"], "about": "A model of a step in thermal atomic layer etching. Materials and reagents are varied systematically, so this pair needn't be a known or workable etch. A star marks what is bound to the surface. Each gas is the one written molecule, though some would condense or form dimers, as those of Al and Ga do strongly. Plane-wave PAW DFT on slabs in the DFT code, with no zero-point terms. A learned potential proposed the structures, r²SCAN+rVV10 converged them, and any other method is a single point on those. This sort of step hasn't been checked against measurements on surfaces. RPBE has no dispersion term, so can put a state that dispersion binds, as it does a large adsorbed molecule, far too high. The methods' agreement is therefore also counted without it. A search with twice the effort and another seed led DFT to a highest saddle or a product over 0.1 eV lower in 8 of 28 repeated cases (by up to 1.19 eV), and to another sort of outcome in 3. On bare oxides alone, it found a lower one in 4 of 7. Products in which the halogen has also taken the site of one of the surface's O weren't sought, so the series leave out the few that turned up. "}], "members": [{"member": "amorphous SiO₂ with 1.4 free OH per nm²", "note": "O* + COF₂ → O–COF* + F*. C goes to a bridging O of the same Si atom. The reacting Si is in a strained three-membered ring, so it's probably more reactive than most of a silica surface. It's on the prepared surface, which can rebuild to a lower form. Its own record lists a doubt.", "r²SCAN+rVV10": 1.23, "CCSD(T) on a cluster": 1.51, "HSE06-D3(BJ)": 1.39, "rev-vdW-DF2": 1.21, "RPBE": 1.46, "ωB97M-V": 1.38}, {"member": "bare MgO(100)", "note": "O* + COF₂ → O–COF* + F*. C goes to a bridging O that isn't bonded to that Mg atom. A learned potential found a saddle 0.5 eV lower, which doesn't lead to the named product. The C–O bond forms before the path's start. A rough scan in DFT found no higher saddle on the way into that adduct. Its path's highest saddle is another motion's."}, {"member": "bare amorphous Al₂O₃", "note": "No reliable value was found."}, {"member": "bare amorphous HfO₂", "note": "O* + COF₂ → O–COF* + F*. C goes to a bridging O that isn't bonded to that Hf atom. The C–O bond forms before the path's start. Any barrier on the way into that adduct is unknown. Its own record lists a doubt.", "r²SCAN+rVV10": 0.03, "HSE06-D3(BJ)": 0.09, "rev-vdW-DF2": 0.05, "RPBE": 0.13, "ωB97M-V": 0.04}, {"member": "bare bixbyite In₂O₃(111)", "note": "No reliable value was found."}, {"member": "bare bixbyite Y₂O₃(111)", "note": "No reliable value was found."}, {"member": "bare monoclinic HfO₂(-111)", "note": "O* + COF₂ → O–COF* + F*. C goes to a bridging O of the same Hf atom. A path with no barrier was found. The rise from the adsorbed complex is unknown."}, {"member": "bare monoclinic ZrO₂(-111)", "note": "No reliable value was found."}, {"member": "bare rutile SnO₂(110)", "note": "O* + COF₂ → O–COF* + F*. C goes to a bridging O that isn't bonded to that Sn atom. Another pose relaxed to a reacted state, so there may be an easier way. The C–O bond is already made at the path's start, so its saddle is only a later part's, and an earlier one may lie higher. Its own record lists a doubt.", "r²SCAN+rVV10": 0.79, "HSE06-D3(BJ)": 0.96, "rev-vdW-DF2": 0.69, "RPBE": 0.8, "ωB97M-V": 0.89}, {"member": "bare rutile TiO₂(110)", "note": "O* + COF₂ → O–COF* + F*. C goes to a bridging O that isn't bonded to that Ti atom. Its own record lists a doubt.", "r²SCAN+rVV10": 0.87, "HSE06-D3(BJ)": 1.0, "rev-vdW-DF2": 0.82, "RPBE": 0.93, "ωB97M-V": 0.97}, {"member": "bare wurtzite ZnO(10-10)", "note": "O* + COF₂ → O–COF* + F*. C goes to a bridging O of the same Zn atom. The C–O bond forms before the path's start. Any barrier on the way into that adduct is unknown.", "r²SCAN+rVV10": 0.14, "HSE06-D3(BJ)": 0.25, "rev-vdW-DF2": 0.15, "RPBE": 0.2, "ωB97M-V": 0.18}, {"member": "bare α-Al₂O₃(0001)", "note": "O* + COF₂ → O–COF* + F*. C goes to a bridging O that isn't bonded to that Al atom. Another pose relaxed to a reacted state, so there may be an easier way. The C–O bond is already made at the path's start, so its saddle is only a later part's, and an earlier one may lie higher. Its own record lists a doubt.", "r²SCAN+rVV10": 0.26, "HSE06-D3(BJ)": 0.4, "rev-vdW-DF2": 0.2, "RPBE": 0.21, "ωB97M-V": 0.33}, {"member": "bare α-MoO₃(010)", "note": "O* + COF₂ → O–COF* + F*. C goes to a terminal O of the same Mo atom. HSE06-D3(BJ) is less sure here. Its own record lists a doubt.", "r²SCAN+rVV10": 1.5, "HSE06-D3(BJ)": 1.85, "rev-vdW-DF2": 1.45, "RPBE": 2.05, "ωB97M-V": 1.86}, {"member": "bare β-Ga₂O₃(010)", "note": "O* + COF₂ → O–COF* + F*. C goes to a bridging O of the same Ga atom. It's on the prepared surface, which can rebuild to a lower form. A path with no barrier was found. The rise from the adsorbed complex is unknown."}], "agreement": {"margin": 0.03, "all methods but CCSD(T) on a cluster and RPBE": {"on_each_member's_sign": {"agree": 6, "disagree": 0, "too_close_to_tell": 1}, "on_each_pair's_order": {"agree": 21, "disagree": 0}}, "all methods": {"on_each_member's_sign": {"agree": 6, "disagree": 0, "too_close_to_tell": 1}, "on_each_pair's_order": {"agree": 20, "disagree": 0, "too_close_to_tell": 1}}, "HSE06-D3(BJ) against r²SCAN+rVV10": {"on_each_member's_sign": {"agree": 6, "disagree": 0, "too_close_to_tell": 1}, "on_each_pair's_order": {"agree": 21, "disagree": 0}, "mean_difference": 0.16, "mean_absolute_difference_as_percent_of_the_mean_size": 23.2, "mean_absolute_difference_in_changes_between_members_as_percent_of_their_mean_size": 14.2}, "rev-vdW-DF2 against r²SCAN+rVV10": {"on_each_member's_sign": {"agree": 6, "disagree": 0, "too_close_to_tell": 1}, "on_each_pair's_order": {"agree": 21, "disagree": 0}, "mean_difference": -0.0357, "mean_absolute_difference_as_percent_of_the_mean_size": 6.4, "mean_absolute_difference_in_changes_between_members_as_percent_of_their_mean_size": 7.4}, "ωB97M-V against r²SCAN+rVV10": {"on_each_member's_sign": {"agree": 6, "disagree": 0, "too_close_to_tell": 1}, "on_each_pair's_order": {"agree": 21, "disagree": 0}, "mean_difference": 0.119, "mean_absolute_difference_as_percent_of_the_mean_size": 17.2, "mean_absolute_difference_in_changes_between_members_as_percent_of_their_mean_size": 18.1}, "RPBE against r²SCAN+rVV10": {"on_each_member's_sign": {"agree": 6, "disagree": 0, "too_close_to_tell": 1}, "on_each_pair's_order": {"agree": 20, "disagree": 0, "too_close_to_tell": 1}, "mean_difference": 0.137, "mean_absolute_difference_as_percent_of_the_mean_size": 22.0, "mean_absolute_difference_in_changes_between_members_as_percent_of_their_mean_size": 31.7}}}, {"quantity": "the saddle's energy from the gas, in eV", "methods_and_checks": [{"for": ["amorphous SiO₂ with 1.4 free OH per nm²"], "about": "A model of a step in thermal atomic layer etching. Materials and reagents are varied systematically, so this pair needn't be a known or workable etch. A star marks what is bound to the surface. Each gas is the one written molecule, though some would condense or form dimers, as those of Al and Ga do strongly. Plane-wave PAW DFT on slabs in the DFT code, with no zero-point terms. A learned potential proposed the structures, r²SCAN+rVV10 converged them, and any other method is a single point on those. This sort of step hasn't been checked against measurements on surfaces. RPBE has no dispersion term, so can put a state that dispersion binds, as it does a large adsorbed molecule, far too high. The methods' agreement is therefore also counted without it. A value “on a cluster” is a hybrid's on the slab, corrected to the named method on a cluster that is cut from it, and so isn't independent of that hybrid's. A search with twice the effort and another seed led DFT to a highest saddle or a product over 0.1 eV lower in 8 of 28 repeated cases (by up to 1.19 eV), and to another sort of outcome in 3. On bare oxides alone, it found a lower one in 4 of 7. Products in which the halogen has also taken the site of one of the surface's O weren't sought, so the series leave out the few that turned up. "}, {"for": ["bare MgO(100)", "bare amorphous Al₂O₃", "bare amorphous HfO₂", "bare bixbyite In₂O₃(111)", "bare bixbyite Y₂O₃(111)", "bare monoclinic HfO₂(-111)", "bare monoclinic ZrO₂(-111)", "bare rutile SnO₂(110)", "bare rutile TiO₂(110)", "bare wurtzite ZnO(10-10)", "bare α-Al₂O₃(0001)", "bare α-MoO₃(010)", "bare β-Ga₂O₃(010)"], "about": "A model of a step in thermal atomic layer etching. Materials and reagents are varied systematically, so this pair needn't be a known or workable etch. A star marks what is bound to the surface. Each gas is the one written molecule, though some would condense or form dimers, as those of Al and Ga do strongly. Plane-wave PAW DFT on slabs in the DFT code, with no zero-point terms. A learned potential proposed the structures, r²SCAN+rVV10 converged them, and any other method is a single point on those. This sort of step hasn't been checked against measurements on surfaces. RPBE has no dispersion term, so can put a state that dispersion binds, as it does a large adsorbed molecule, far too high. The methods' agreement is therefore also counted without it. A search with twice the effort and another seed led DFT to a highest saddle or a product over 0.1 eV lower in 8 of 28 repeated cases (by up to 1.19 eV), and to another sort of outcome in 3. On bare oxides alone, it found a lower one in 4 of 7. Products in which the halogen has also taken the site of one of the surface's O weren't sought, so the series leave out the few that turned up. "}], "members": [{"member": "amorphous SiO₂ with 1.4 free OH per nm²", "note": "O* + COF₂ → O–COF* + F*. C goes to a bridging O of the same Si atom. The reacting Si is in a strained three-membered ring, so it's probably more reactive than most of a silica surface. It's on the prepared surface, which can rebuild to a lower form. Its own record lists a doubt.", "r²SCAN+rVV10": 0.84, "CCSD(T) on a cluster": 1.14, "HSE06-D3(BJ)": 1.05, "rev-vdW-DF2": 0.9, "RPBE": 1.46, "ωB97M-V": 1.02}, {"member": "bare MgO(100)", "note": "O* + COF₂ → O–COF* + F*. C goes to a bridging O that isn't bonded to that Mg atom. A learned potential found a saddle 0.5 eV lower, which doesn't lead to the named product. The C–O bond forms before the path's start. A rough scan in DFT found no higher saddle on the way into that adduct. Its path's highest saddle is another motion's."}, {"member": "bare amorphous Al₂O₃", "note": "No reliable value was found."}, {"member": "bare amorphous HfO₂", "note": "O* + COF₂ → O–COF* + F*. C goes to a bridging O that isn't bonded to that Hf atom. The C–O bond forms before the path's start. Any barrier on the way into that adduct is unknown. Its own record lists a doubt.", "r²SCAN+rVV10": -2.19, "HSE06-D3(BJ)": -2.06, "rev-vdW-DF2": -1.79, "RPBE": -0.83, "ωB97M-V": -2.2}, {"member": "bare bixbyite In₂O₃(111)", "note": "O* + COF₂ → O–COF* + F*. C goes to a bridging O of the same In atom. Another pose relaxed to a reacted state, so there may be an easier way. The C–O bond is already made at the path's start, so its saddle is only a later part's, and an earlier one may lie higher. Its own record lists a doubt. ", "r²SCAN+rVV10": -1.47, "HSE06-D3(BJ)": -1.32, "rev-vdW-DF2": -0.99, "RPBE": -0.2, "ωB97M-V": -1.4}, {"member": "bare bixbyite Y₂O₃(111)", "note": "O* + COF₂ → O–COF* + F*. C goes to a bridging O of the same Y atom. The C–O bond forms before the path's start. A rough scan in DFT found no higher saddle on the way into that adduct. The ligand lands beside the reacting atom. Its own record lists a doubt. ", "r²SCAN+rVV10": -2.13, "HSE06-D3(BJ)": -2.08, "rev-vdW-DF2": -1.86, "RPBE": -1.23, "ωB97M-V": -2.06}, {"member": "bare monoclinic HfO₂(-111)", "note": "O* + COF₂ → O–COF* + F*. C goes to a bridging O of the same Hf atom. A path with no barrier was found."}, {"member": "bare monoclinic ZrO₂(-111)", "note": "No reliable value was found."}, {"member": "bare rutile SnO₂(110)", "note": "O* + COF₂ → O–COF* + F*. C goes to a bridging O that isn't bonded to that Sn atom. Another pose relaxed to a reacted state, so there may be an easier way. The C–O bond is already made at the path's start, so its saddle is only a later part's, and an earlier one may lie higher. Its own record lists a doubt.", "r²SCAN+rVV10": -0.95, "HSE06-D3(BJ)": -0.67, "rev-vdW-DF2": -0.62, "RPBE": 0.37, "ωB97M-V": -0.9}, {"member": "bare rutile TiO₂(110)", "note": "O* + COF₂ → O–COF* + F*. C goes to a bridging O that isn't bonded to that Ti atom. Its own record lists a doubt.", "r²SCAN+rVV10": -0.4, "HSE06-D3(BJ)": -0.22, "rev-vdW-DF2": -0.15, "RPBE": 0.93, "ωB97M-V": -0.31}, {"member": "bare wurtzite ZnO(10-10)", "note": "O* + COF₂ → O–COF* + F*. C goes to a bridging O of the same Zn atom. The C–O bond forms before the path's start. Any barrier on the way into that adduct is unknown.", "r²SCAN+rVV10": -1.35, "HSE06-D3(BJ)": -1.16, "rev-vdW-DF2": -1.03, "RPBE": -0.25, "ωB97M-V": -1.35}, {"member": "bare α-Al₂O₃(0001)", "note": "O* + COF₂ → O–COF* + F*. C goes to a bridging O that isn't bonded to that Al atom. Another pose relaxed to a reacted state, so there may be an easier way. The C–O bond is already made at the path's start, so its saddle is only a later part's, and an earlier one may lie higher. Its own record lists a doubt.", "r²SCAN+rVV10": -1.07, "HSE06-D3(BJ)": -0.8, "rev-vdW-DF2": -0.89, "RPBE": -0.1, "ωB97M-V": -0.96}, {"member": "bare α-MoO₃(010)", "note": "O* + COF₂ → O–COF* + F*. C goes to a terminal O of the same Mo atom. HSE06-D3(BJ) is less sure here. Its own record lists a doubt.", "r²SCAN+rVV10": 1.19, "HSE06-D3(BJ)": 1.65, "rev-vdW-DF2": 1.27, "RPBE": 2.05, "ωB97M-V": 1.58}, {"member": "bare β-Ga₂O₃(010)", "note": "O* + COF₂ → O–COF* + F*. C goes to a bridging O of the same Ga atom. It's on the prepared surface, which can rebuild to a lower form. A path with no barrier was found."}], "agreement": {"margin": 0.03, "all methods but CCSD(T) on a cluster and RPBE": {"on_each_member's_sign": {"agree": 9, "disagree": 0}, "on_each_pair's_order": {"agree": 34, "disagree": 2}}, "all methods": {"on_each_member's_sign": {"agree": 7, "disagree": 2}, "on_each_pair's_order": {"agree": 34, "disagree": 2}}, "HSE06-D3(BJ) against r²SCAN+rVV10": {"on_each_member's_sign": {"agree": 9, "disagree": 0}, "on_each_pair's_order": {"agree": 35, "disagree": 0, "too_close_to_tell": 1}, "mean_difference": 0.213, "mean_absolute_difference_as_percent_of_the_mean_size": 16.6, "mean_absolute_difference_in_changes_between_members_as_percent_of_their_mean_size": 9.5}, "rev-vdW-DF2 against r²SCAN+rVV10": {"on_each_member's_sign": {"agree": 9, "disagree": 0}, "on_each_pair's_order": {"agree": 34, "disagree": 2}, "mean_difference": 0.263, "mean_absolute_difference_as_percent_of_the_mean_size": 20.4, "mean_absolute_difference_in_changes_between_members_as_percent_of_their_mean_size": 12.1}, "ωB97M-V against r²SCAN+rVV10": {"on_each_member's_sign": {"agree": 9, "disagree": 0}, "on_each_pair's_order": {"agree": 36, "disagree": 0}, "mean_difference": 0.106, "mean_absolute_difference_as_percent_of_the_mean_size": 8.4, "mean_absolute_difference_in_changes_between_members_as_percent_of_their_mean_size": 9.1}, "RPBE against r²SCAN+rVV10": {"on_each_member's_sign": {"agree": 7, "disagree": 2}, "on_each_pair's_order": {"agree": 34, "disagree": 2}, "mean_difference": 1.08, "mean_absolute_difference_as_percent_of_the_mean_size": 84.0, "mean_absolute_difference_in_changes_between_members_as_percent_of_their_mean_size": 22.1}}}, {"quantity": "the adsorption energy, in eV", "methods_and_checks": [{"for": ["amorphous SiO₂ with 1.4 free OH per nm²"], "about": "A model of a step in thermal atomic layer etching. Materials and reagents are varied systematically, so this pair needn't be a known or workable etch. A star marks what is bound to the surface. Each gas is the one written molecule, though some would condense or form dimers, as those of Al and Ga do strongly. Plane-wave PAW DFT on slabs in the DFT code, with no zero-point terms. A learned potential proposed the structures, r²SCAN+rVV10 converged them, and any other method is a single point on those. This sort of step hasn't been checked against measurements on surfaces. RPBE has no dispersion term, so can put a state that dispersion binds, as it does a large adsorbed molecule, far too high. The methods' agreement is therefore also counted without it. A value “on a cluster” is a hybrid's on the slab, corrected to the named method on a cluster that is cut from it, and so isn't independent of that hybrid's. A search with twice the effort and another seed led DFT to a highest saddle or a product over 0.1 eV lower in 8 of 28 repeated cases (by up to 1.19 eV), and to another sort of outcome in 3. On bare oxides alone, it found a lower one in 4 of 7. Products in which the halogen has also taken the site of one of the surface's O weren't sought, so the series leave out the few that turned up. "}, {"for": ["bare MgO(100)", "bare amorphous Al₂O₃", "bare amorphous HfO₂", "bare bixbyite In₂O₃(111)", "bare bixbyite Y₂O₃(111)", "bare monoclinic HfO₂(-111)", "bare monoclinic ZrO₂(-111)", "bare rutile SnO₂(110)", "bare rutile TiO₂(110)", "bare wurtzite ZnO(10-10)", "bare α-Al₂O₃(0001)", "bare α-MoO₃(010)", "bare β-Ga₂O₃(010)"], "about": "A model of a step in thermal atomic layer etching. Materials and reagents are varied systematically, so this pair needn't be a known or workable etch. A star marks what is bound to the surface. Each gas is the one written molecule, though some would condense or form dimers, as those of Al and Ga do strongly. Plane-wave PAW DFT on slabs in the DFT code, with no zero-point terms. A learned potential proposed the structures, r²SCAN+rVV10 converged them, and any other method is a single point on those. This sort of step hasn't been checked against measurements on surfaces. RPBE has no dispersion term, so can put a state that dispersion binds, as it does a large adsorbed molecule, far too high. The methods' agreement is therefore also counted without it. A search with twice the effort and another seed led DFT to a highest saddle or a product over 0.1 eV lower in 8 of 28 repeated cases (by up to 1.19 eV), and to another sort of outcome in 3. On bare oxides alone, it found a lower one in 4 of 7. Products in which the halogen has also taken the site of one of the surface's O weren't sought, so the series leave out the few that turned up. "}], "members": [{"member": "amorphous SiO₂ with 1.4 free OH per nm²", "note": "O* + COF₂ → O–COF* + F*. The reacting Si is in a strained three-membered ring, so it's probably more reactive than most of a silica surface. It's on the prepared surface, which can rebuild to a lower form. Its own record lists a doubt.", "r²SCAN+rVV10": -0.39, "CCSD(T) on a cluster": -0.36, "HSE06-D3(BJ)": -0.34, "rev-vdW-DF2": -0.3, "RPBE": 0.08, "ωB97M-V": -0.37}, {"member": "bare MgO(100)", "note": "O* + COF₂ → O–COF* + F*. The gas is bound as an adduct, by its C to the surface's O. Its own record lists a doubt.", "r²SCAN+rVV10": -1.52, "HSE06-D3(BJ)": -1.44, "rev-vdW-DF2": -1.23, "RPBE": -0.49, "ωB97M-V": -1.4}, {"member": "bare amorphous Al₂O₃", "note": "O* + COF₂ → O–COF* + F*. The gas is bound as an adduct, by its C to the surface's O. The ligand lands beside the reacting atom. Its own record lists a doubt.", "r²SCAN+rVV10": -1.82, "HSE06-D3(BJ)": -1.82, "rev-vdW-DF2": -1.54, "RPBE": -0.98, "ωB97M-V": -1.78}, {"member": "bare amorphous HfO₂", "note": "O* + COF₂ → O–COF* + F*. The gas is bound as an adduct, by its C to the surface's O. Its own record lists a doubt.", "r²SCAN+rVV10": -2.22, "HSE06-D3(BJ)": -2.15, "rev-vdW-DF2": -1.84, "RPBE": -0.95, "ωB97M-V": -2.25}, {"member": "bare bixbyite In₂O₃(111)", "note": "No reliable value was found."}, {"member": "bare bixbyite Y₂O₃(111)", "note": "O* + COF₂ → O–COF* + F*. The gas is bound as an adduct, by its C to the surface's O. The ligand lands beside the reacting atom. Its own record lists a doubt.", "r²SCAN+rVV10": -2.3, "HSE06-D3(BJ)": -2.23, "rev-vdW-DF2": -1.97, "RPBE": -1.16, "ωB97M-V": -2.22}, {"member": "bare monoclinic HfO₂(-111)", "note": "No reliable value was found."}, {"member": "bare monoclinic ZrO₂(-111)", "note": "O* + COF₂ → O–COF* + F*. The gas is bound as an adduct, by its C to the surface's O. The ligand lands beside the reacting atom. Its own record lists a doubt.", "r²SCAN+rVV10": -1.8, "HSE06-D3(BJ)": -1.85, "rev-vdW-DF2": -1.49, "RPBE": -0.73, "ωB97M-V": -1.85}, {"member": "bare rutile SnO₂(110)", "note": "O* + COF₂ → O–COF* + F*. The gas is bound as an adduct, by its C to the surface's O. Its own record lists a doubt.", "r²SCAN+rVV10": -1.73, "HSE06-D3(BJ)": -1.64, "rev-vdW-DF2": -1.31, "RPBE": -0.43, "ωB97M-V": -1.79}, {"member": "bare rutile TiO₂(110)", "note": "O* + COF₂ → O–COF* + F*. The gas is bound as an adduct, by its C to the surface's O. Its own record lists a doubt.", "r²SCAN+rVV10": -1.27, "HSE06-D3(BJ)": -1.22, "rev-vdW-DF2": -0.97, "RPBE": 0.0, "ωB97M-V": -1.28}, {"member": "bare wurtzite ZnO(10-10)", "note": "O* + COF₂ → O–COF* + F*. The gas is bound as an adduct, by its C to the surface's O.", "r²SCAN+rVV10": -1.49, "HSE06-D3(BJ)": -1.41, "rev-vdW-DF2": -1.19, "RPBE": -0.45, "ωB97M-V": -1.53}, {"member": "bare α-Al₂O₃(0001)", "note": "O* + COF₂ → O–COF* + F*. The gas is bound as an adduct, by its C to the surface's O. Its own record lists a doubt.", "r²SCAN+rVV10": -1.33, "HSE06-D3(BJ)": -1.2, "rev-vdW-DF2": -1.08, "RPBE": -0.32, "ωB97M-V": -1.29}, {"member": "bare α-MoO₃(010)", "note": "O* + COF₂ → O–COF* + F*. HSE06-D3(BJ) is less sure here. Its own record lists a doubt.", "r²SCAN+rVV10": -0.31, "HSE06-D3(BJ)": -0.2, "rev-vdW-DF2": -0.18, "RPBE": 0.28, "ωB97M-V": -0.29}, {"member": "bare β-Ga₂O₃(010)", "note": "O* + COF₂ → O–COF* + F*. It's on the prepared surface, which can rebuild to a lower form.", "r²SCAN+rVV10": -0.9, "HSE06-D3(BJ)": -0.71, "rev-vdW-DF2": -0.62, "RPBE": 0.02, "ωB97M-V": -0.85}], "agreement": {"margin": 0.03, "all methods but CCSD(T) on a cluster and RPBE": {"on_each_member's_sign": {"agree": 12, "disagree": 0}, "on_each_pair's_order": {"agree": 61, "disagree": 2, "too_close_to_tell": 3}}, "all methods": {"on_each_member's_sign": {"agree": 8, "disagree": 2, "too_close_to_tell": 2}, "on_each_pair's_order": {"agree": 57, "disagree": 3, "too_close_to_tell": 6}}, "HSE06-D3(BJ) against r²SCAN+rVV10": {"on_each_member's_sign": {"agree": 12, "disagree": 0}, "on_each_pair's_order": {"agree": 63, "disagree": 0, "too_close_to_tell": 3}, "mean_difference": 0.0725, "mean_absolute_difference_as_percent_of_the_mean_size": 5.7, "mean_absolute_difference_in_changes_between_members_as_percent_of_their_mean_size": 9.2}, "rev-vdW-DF2 against r²SCAN+rVV10": {"on_each_member's_sign": {"agree": 12, "disagree": 0}, "on_each_pair's_order": {"agree": 64, "disagree": 0, "too_close_to_tell": 2}, "mean_difference": 0.28, "mean_absolute_difference_as_percent_of_the_mean_size": 19.7, "mean_absolute_difference_in_changes_between_members_as_percent_of_their_mean_size": 13.7}, "ωB97M-V against r²SCAN+rVV10": {"on_each_member's_sign": {"agree": 12, "disagree": 0}, "on_each_pair's_order": {"agree": 61, "disagree": 0, "too_close_to_tell": 5}, "mean_difference": 0.015, "mean_absolute_difference_as_percent_of_the_mean_size": 3.3, "mean_absolute_difference_in_changes_between_members_as_percent_of_their_mean_size": 8.8}, "RPBE against r²SCAN+rVV10": {"on_each_member's_sign": {"agree": 8, "disagree": 2, "too_close_to_tell": 2}, "on_each_pair's_order": {"agree": 60, "disagree": 1, "too_close_to_tell": 5}, "mean_difference": 0.996, "mean_absolute_difference_as_percent_of_the_mean_size": 70.0, "mean_absolute_difference_in_changes_between_members_as_percent_of_their_mean_size": 40.2}}}, {"quantity": "the reaction energy, in eV", "methods_and_checks": [{"for": ["amorphous SiO₂ with 1.4 free OH per nm²"], "about": "A model of a step in thermal atomic layer etching. Materials and reagents are varied systematically, so this pair needn't be a known or workable etch. A star marks what is bound to the surface. Each gas is the one written molecule, though some would condense or form dimers, as those of Al and Ga do strongly. Plane-wave PAW DFT on slabs in the DFT code, with no zero-point terms. A learned potential proposed the structures, r²SCAN+rVV10 converged them, and any other method is a single point on those. This sort of step hasn't been checked against measurements on surfaces. RPBE has no dispersion term, so can put a state that dispersion binds, as it does a large adsorbed molecule, far too high. The methods' agreement is therefore also counted without it. A value “on a cluster” is a hybrid's on the slab, corrected to the named method on a cluster that is cut from it, and so isn't independent of that hybrid's. A search with twice the effort and another seed led DFT to a highest saddle or a product over 0.1 eV lower in 8 of 28 repeated cases (by up to 1.19 eV), and to another sort of outcome in 3. On bare oxides alone, it found a lower one in 4 of 7. Products in which the halogen has also taken the site of one of the surface's O weren't sought, so the series leave out the few that turned up. "}, {"for": ["bare MgO(100)", "bare amorphous Al₂O₃", "bare amorphous HfO₂", "bare bixbyite In₂O₃(111)", "bare bixbyite Y₂O₃(111)", "bare monoclinic HfO₂(-111)", "bare monoclinic ZrO₂(-111)", "bare rutile SnO₂(110)", "bare rutile TiO₂(110)", "bare wurtzite ZnO(10-10)", "bare α-Al₂O₃(0001)", "bare α-MoO₃(010)", "bare β-Ga₂O₃(010)"], "about": "A model of a step in thermal atomic layer etching. Materials and reagents are varied systematically, so this pair needn't be a known or workable etch. A star marks what is bound to the surface. Each gas is the one written molecule, though some would condense or form dimers, as those of Al and Ga do strongly. Plane-wave PAW DFT on slabs in the DFT code, with no zero-point terms. A learned potential proposed the structures, r²SCAN+rVV10 converged them, and any other method is a single point on those. This sort of step hasn't been checked against measurements on surfaces. RPBE has no dispersion term, so can put a state that dispersion binds, as it does a large adsorbed molecule, far too high. The methods' agreement is therefore also counted without it. A search with twice the effort and another seed led DFT to a highest saddle or a product over 0.1 eV lower in 8 of 28 repeated cases (by up to 1.19 eV), and to another sort of outcome in 3. On bare oxides alone, it found a lower one in 4 of 7. Products in which the halogen has also taken the site of one of the surface's O weren't sought, so the series leave out the few that turned up. "}], "members": [{"member": "amorphous SiO₂ with 1.4 free OH per nm²", "note": "O* + COF₂ → O–COF* + F*. The reacting Si is in a strained three-membered ring, so it's probably more reactive than most of a silica surface. It's on the prepared surface, which can rebuild to a lower form. It's to the product of this one path. Its own record lists a doubt.", "r²SCAN+rVV10": -2.31, "CCSD(T) on a cluster": -2.26, "HSE06-D3(BJ)": -2.24, "rev-vdW-DF2": -1.98, "RPBE": -1.41, "ωB97M-V": -2.22}, {"member": "bare MgO(100)", "note": "O* + COF₂ → O–COF* + F*. Its own record lists a doubt.", "r²SCAN+rVV10": -0.81, "HSE06-D3(BJ)": -0.75, "rev-vdW-DF2": -0.67, "RPBE": -0.24, "ωB97M-V": -0.75}, {"member": "bare amorphous Al₂O₃", "note": "O* + COF₂ → O–COF* + F*. It's to the lowest product that was found, and not the path's own. In that product the ligand is mainly on another metal atom than the reacting one. Its own record lists a doubt.", "r²SCAN+rVV10": -3.29, "HSE06-D3(BJ)": -3.2, "rev-vdW-DF2": -3.05, "RPBE": -2.41, "ωB97M-V": -3.29}, {"member": "bare amorphous HfO₂", "note": "O* + COF₂ → O–COF* + F*. It's to the lowest product that was found, and not the path's own. Its own record lists a doubt.", "r²SCAN+rVV10": -3.92, "HSE06-D3(BJ)": -3.84, "rev-vdW-DF2": -3.5, "RPBE": -2.65, "ωB97M-V": -3.94}, {"member": "bare bixbyite In₂O₃(111)", "note": "O* + COF₂ → O–COF* + F*. In its lowest product the halogen has also taken the site of an O, so its value isn't this step's alone."}, {"member": "bare bixbyite Y₂O₃(111)", "note": "O* + COF₂ → O–COF* + F*. It's to the lowest product that was found, and not the path's own. In that product the ligand is mainly on another metal atom than the reacting one. Its own record lists a doubt. ", "r²SCAN+rVV10": -4.11, "HSE06-D3(BJ)": -4.01, "rev-vdW-DF2": -3.78, "RPBE": -3.19, "ωB97M-V": -4.19}, {"member": "bare monoclinic HfO₂(-111)", "note": "O* + COF₂ → O–COF* + F*. ", "r²SCAN+rVV10": -3.14, "HSE06-D3(BJ)": -3.0, "rev-vdW-DF2": -2.72, "RPBE": -1.79, "ωB97M-V": -3.14}, {"member": "bare monoclinic ZrO₂(-111)", "note": "O* + COF₂ → O–COF* + F*. The ligand lands beside the reacting atom. Its own record lists a doubt. ", "r²SCAN+rVV10": -3.1, "HSE06-D3(BJ)": -3.03, "rev-vdW-DF2": -2.77, "RPBE": -1.99, "ωB97M-V": -3.13}, {"member": "bare rutile SnO₂(110)", "note": "O* + COF₂ → O–COF* + F*. Its own record lists a doubt.", "r²SCAN+rVV10": -2.64, "HSE06-D3(BJ)": -2.49, "rev-vdW-DF2": -2.18, "RPBE": -1.37, "ωB97M-V": -2.7}, {"member": "bare rutile TiO₂(110)", "note": "O* + COF₂ → O–COF* + F*. Its own record lists a doubt.", "r²SCAN+rVV10": -2.5, "HSE06-D3(BJ)": -2.37, "rev-vdW-DF2": -2.2, "RPBE": -1.28, "ωB97M-V": -2.52}, {"member": "bare wurtzite ZnO(10-10)", "note": "O* + COF₂ → O–COF* + F*.", "r²SCAN+rVV10": -2.39, "HSE06-D3(BJ)": -2.25, "rev-vdW-DF2": -2.1, "RPBE": -1.58, "ωB97M-V": -2.46}, {"member": "bare α-Al₂O₃(0001)", "note": "O* + COF₂ → O–COF* + F*. It's to the lowest product that was found, and not the path's own. Its own record lists a doubt.", "r²SCAN+rVV10": -2.83, "HSE06-D3(BJ)": -2.65, "rev-vdW-DF2": -2.71, "RPBE": -2.31, "ωB97M-V": -2.76}, {"member": "bare α-MoO₃(010)", "note": "O* + COF₂ → O–COF* + F*. HSE06-D3(BJ) is less sure here. It's to the lowest product that was found, and not the path's own. Its own record lists a doubt.", "r²SCAN+rVV10": -0.14, "HSE06-D3(BJ)": 0.37, "rev-vdW-DF2": 0.08, "RPBE": 1.06, "ωB97M-V": 0.24}, {"member": "bare β-Ga₂O₃(010)", "note": "O* + COF₂ → O–COF* + F*. It's on the prepared surface, which can rebuild to a lower form.", "r²SCAN+rVV10": -3.65, "HSE06-D3(BJ)": -3.57, "rev-vdW-DF2": -3.15, "RPBE": -2.58, "ωB97M-V": -3.65}], "agreement": {"margin": 0.03, "all methods but CCSD(T) on a cluster and RPBE": {"on_each_member's_sign": {"agree": 12, "disagree": 1}, "on_each_pair's_order": {"agree": 74, "disagree": 1, "too_close_to_tell": 3}}, "all methods": {"on_each_member's_sign": {"agree": 12, "disagree": 1}, "on_each_pair's_order": {"agree": 69, "disagree": 7, "too_close_to_tell": 2}}, "HSE06-D3(BJ) against r²SCAN+rVV10": {"on_each_member's_sign": {"agree": 12, "disagree": 1}, "on_each_pair's_order": {"agree": 76, "disagree": 0, "too_close_to_tell": 2}, "mean_difference": 0.138, "mean_absolute_difference_as_percent_of_the_mean_size": 5.2, "mean_absolute_difference_in_changes_between_members_as_percent_of_their_mean_size": 8.0}, "rev-vdW-DF2 against r²SCAN+rVV10": {"on_each_member's_sign": {"agree": 12, "disagree": 1}, "on_each_pair's_order": {"agree": 75, "disagree": 1, "too_close_to_tell": 2}, "mean_difference": 0.315, "mean_absolute_difference_as_percent_of_the_mean_size": 11.8, "mean_absolute_difference_in_changes_between_members_as_percent_of_their_mean_size": 10.8}, "ωB97M-V against r²SCAN+rVV10": {"on_each_member's_sign": {"agree": 12, "disagree": 1}, "on_each_pair's_order": {"agree": 77, "disagree": 0, "too_close_to_tell": 1}, "mean_difference": 0.0246, "mean_absolute_difference_as_percent_of_the_mean_size": 2.5, "mean_absolute_difference_in_changes_between_members_as_percent_of_their_mean_size": 9.0}, "RPBE against r²SCAN+rVV10": {"on_each_member's_sign": {"agree": 12, "disagree": 1}, "on_each_pair's_order": {"agree": 71, "disagree": 7}, "mean_difference": 1.01, "mean_absolute_difference_as_percent_of_the_mean_size": 37.6, "mean_absolute_difference_in_changes_between_members_as_percent_of_their_mean_size": 24.7}}}]}